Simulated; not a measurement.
{"property": "binding of a point defect to a dislocation", "host": "Ta", "host_structure": "bcc", "dislocation": "1/2⟨111⟩ 71° mixed dislocation", "burgers_vector": "1/2⟨111⟩, 2.84 Å long", "line": "⟨111⟩", "glide_plane": "{110}", "defect": "Os in place of Ta", "series": ["Substitutes for Ta, and its vacancy, at the 1/2⟨111⟩ 71° mixed dislocation in Ta, by defect", "Os in place of Ta at the dislocations of Ta, by dislocation", "Substitutional Os at the 1/2⟨111⟩ 71° mixed dislocation in bcc elements, by host"], "definition": "The defect's energy in the perfect crystal less that at its best place found at the core, each over the same cell without it, so that a positive value means attraction. The defect is defined by the atoms added and removed, and may take any shape.", "cell": "A periodic cell of 414 atoms, 8.5 Å long along the line, has two straight dislocations of opposite sign. Each lies 19 Å from the nearest other, and the cell was strained to cancel its mean normal stresses across the line, which leaves shear stresses of up to 0.2 GPa. One dislocation takes the defect.", "method": "Plane-wave PAW DFT in our DFT code, at 0 K, with no vibrations or spin–orbit coupling. Every run has a cutoff of 330 eV (the middle of its fade, and below the program's default for many elements), with our DFT code's larger frozen core for Ta, and Gaussian smearing of 0.25 eV. PBEsol relaxed the structures, at its own lattice. The values in r²SCAN and RPBE are single points on those, scaled to each one's own volume. Each supercell's energy follows our DFT code's search for lower electronic states, magnetic ones included. The reference is a perfect supercell of 216 atoms with the same length along the line. Forces are under 0.02 eV/Å, with the atoms over 11 Å across the line from the defect held, on a 1×1×2 k-mesh that is shifted by a quarter step. Half-shifted meshes of 2×2×7 and 3×3×7 in the two cells, run from the same moments with no new search, change PBEsol's binding by +0.01 eV, which is added to each method's value. They also decide between places within 0.08 eV.", "search": "At the core the learned potential PET-MAD made 33 relaxations, from unlike sites and from random leaps. DFT relaxed 5 structures: the lowest of those and some sites picked for their strain or bonding. The perfect crystal was searched likewise, with 1 in DFT.", "known_errors": "This kind of calculation narrowly missed its check against measurements. r²SCAN gave 9 of 13 bindings within a factor of 1.5 (median error 18%), while H in Al, N in Fe, O in Ta and Ag in Al were 36 to 70% too weak. Differences between like cases had 13 of 16 signs right, but a median error of 53%, where 50% was allowed. That covers only the hosts Al, Fe, Ni, Cu, Ag, Ta and W. In a test with embedded-atom potentials, this cell bound a vacancy 14% more strongly in W and 15% more strongly in Fe than a cell over twice as wide. In 5 DFT repeats, a line at least half as long again changed the binding by 0.015 eV (3%) on average. In 11 random cases, a search twice as wide and from another seed changed none by over 0.03 eV (3%). On nine bindings in Al, Cu, Mo and W, eight of them in smaller cells, r²SCAN in VASP differed by 0.012 eV (2%) on average, and by at most 0.035 eV (9%). On 27 in Al, Nb and Ta it differed by 0.029 eV (4%) on average, and most for Fe, whose moments differed too: by 0.12 eV (14%) in Ta, and by 0.23 eV in Nb, where our DFT code found no binding. In 58 tests of r²SCAN, PBEsol and RPBE on small cells, these settings gave forces within 0.5% of those at 600 eV with the default cores.", "binding_energy_eV": {"PBEsol": 0.15, "r²SCAN": 0.18, "RPBE": 0.22}, "agreement": "All find attraction. They span 0.07 eV, or 38% of their mean size.", "by_place": {"about": "PBEsol's binding at each unlike place that it relaxed, on the relaxations' mesh, plus the finer meshes' change of the best place's binding. So the other rows can be 0.1 eV off.", "columns": ["x from the core's middle (Å)", "y", "the clean site's volume (% over the crystal's)", "nearest atoms", "binding (eV)"], "rows": [[-1.2, -0.7, -4.4, "10 Ta at 2.52–3.12 Å", 0.15], [1.2, -0.7, -4.3, "10 Ta at 2.52–3.14 Å", 0.15], [1.3, -5.3, -2.6, "14 Ta at 2.68–3.31 Å", 0.09], [-2.6, -12.3, -0.2, "14 Ta at 2.76–3.30 Å", 0.02, "between the dislocations"], [-1.7, 2.0, 9.8, "10 Ta at 2.65–3.29 Å", -0.79]]}, "structures_in_PBEsol": {"about": "Of the main states. Atoms are given in Å from the guest, with z along the line, and at the core y normal to {110}. The crystal's nearest neighbours are 2.84 Å apart. A Löwdin charge depends on its basis, and suits only a comparison of the two places.", "clean_core": {"atoms_unlike_the_crystal's_by_common_neighbour_analysis_in_2.84_ang_of_line": {"other": 4}}, "at_the_core": {"ang_from_the_core's_middle": 1.4, "side": "the extra half-plane's (compressed)", "clean_site's_Voronoi_volume_percent_over_the_crystal's": -4.4, "nearest_atoms": "10 Ta at 2.52–3.12 Å", "ang_off_its_site": 0.14, "host_atoms_that_moved_over_0.3_bonds": 0, "Lowdin_charge_e": 0.24, "moment_added_to_the_cell_muB": 0.0, "atoms": ["Os 0.00 0.00 0.00", "Ta 2.32 0.18 0.96", "Ta -2.35 0.33 -0.86", "Ta 1.21 -2.24 -0.92", "Ta -1.31 -2.16 0.99", "Ta 0.01 0.07 2.80", "Ta -0.30 2.50 1.24", "Ta 0.02 0.09 -2.82", "Ta -0.24 2.55 -1.54", "Ta 2.40 0.17 -1.83", "Ta -2.42 0.33 1.95", "Ta -1.34 -2.21 -1.85", "Ta 1.24 -2.29 1.91", "Ta 2.83 2.64 -0.32", "Ta -3.22 2.74 0.27"]}, "in_the_perfect_crystal": {"nearest_atoms": "14 Ta at 2.78–3.30 Å", "ang_off_its_site": 0.0, "host_atoms_that_moved_over_0.3_bonds": 0, "Lowdin_charge_e": 0.25, "moment_added_to_the_cell_muB": 0.0, "atoms": ["Os 0.00 0.00 0.00", "Ta -1.31 -2.27 0.93", "Ta 1.31 -2.27 -0.93", "Ta 1.31 2.27 -0.93", "Ta -1.31 2.27 0.93", "Ta -2.62 0.00 -0.93", "Ta 2.62 0.00 0.93", "Ta 0.00 0.00 2.80", "Ta 0.00 0.00 -2.80", "Ta -1.34 -2.33 -1.91", "Ta 1.34 2.33 1.91", "Ta 1.34 -2.33 1.91", "Ta -1.34 2.33 -1.91", "Ta -2.69 0.00 1.91", "Ta 2.69 0.00 -1.91"]}}, "run_times": ["PBEsol relaxation of the host alone in the dipole's cell, with a search for lower electronic states, in our DFT code (414 atoms): 94 s on one H200.", "a search of a defect's sites and shapes, with the learned potential PET-MAD, 2 runs (216 to 414 atoms): 65 to 73 s each on 16 vCPUs (Intel Xeon).", "PBEsol relaxation of the defect in the dipole's cell, with a search for lower electronic states, in our DFT code, 5 runs (414 atoms): 87 to 92 s each on one H100.", "PBEsol single point of the host alone in the dipole's cell, on a finer mesh, in our DFT code (414 atoms): 33 s on one H200.", "PBEsol single point of the defect in the dipole's cell, on a finer mesh, in our DFT code, 3 runs (414 atoms): 28 to 32 s each on one H100.", "r²SCAN single point of the defect in the dipole's cell, with a search for lower electronic states, in our DFT code (414 atoms): 123 s on one H100.", "r²SCAN single point of the host alone in the dipole's cell, with a search for lower electronic states, in our DFT code (414 atoms): 128 s on one H100.", "RPBE single point of the defect in the dipole's cell, with a search for lower electronic states, in our DFT code (414 atoms): 73 s on one H100.", "RPBE single point of the host alone in the dipole's cell, with a search for lower electronic states, in our DFT code (414 atoms): 69 s on one H200.", "PBEsol relaxation of the host alone in the perfect supercell, with a search for lower electronic states, in our DFT code (216 atoms): 680 s on 16 vCPUs (AMD EPYC).", "PBEsol relaxation of the defect in the perfect supercell, with a search for lower electronic states, in our DFT code (216 atoms): 29 s on one H100.", "PBEsol single point of the host alone in the perfect supercell, on a finer mesh, in our DFT code (216 atoms): 20 s on one H200.", "PBEsol single point of the defect in the perfect supercell, on a finer mesh, in our DFT code (216 atoms): 18 s on one H100.", "r²SCAN single point of the defect in the perfect supercell, with a search for lower electronic states, in our DFT code (216 atoms): 41 s on one H100.", "r²SCAN single point of the host alone in the perfect supercell, with a search for lower electronic states, in our DFT code (216 atoms): 1,587 s on 16 vCPUs (AMD EPYC).", "RPBE single point of the defect in the perfect supercell, with a search for lower electronic states, in our DFT code (216 atoms): 25 s on one H100.", "RPBE single point of the host alone in the perfect supercell, with a search for lower electronic states, in our DFT code (216 atoms): 688 s on 16 vCPUs (AMD EPYC)."]}